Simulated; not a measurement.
{"formula": "Fr2TcCl6", "space_group": "Fm-3m", "property": "phonon spectrum", "method": {"name": "harmonic phonons by finite displacements in r²SCAN+rVV10", "program": "The DFT code for the forces and phonopy 4.13 for the interpolation, with our own scripts for the force constants and sums", "known_error": "In our tests of r²SCAN on magnetic insulators, mostly with a U, the highest optical frequency at Γ, without any longitudinal shift, was typically 1% from the measured one and at worst 35% (17 crystals), and the entropy, which lacks the spins' part, up to 22% too low (4)."}, "notes": ["The force constants are from frozen waves at 4 distinct wavevectors, on a superlattice that is at least 14 Å across.", "Its magnetic state has less symmetry than its space group, as has any distortion that comes with it, which can split modes, and where it makes two kinds of one named point, the softer is listed.", "The LO–TO splitting is from Born charges and ε∞ found by perturbation theory with PBEsol+U, on the crystal as relaxed in PBEsol+U, with a U of 3.5 eV on Tc, so the longitudinal modes and the highest frequency are less sure than the rest.", "The optical frequencies at Γ are without the shift of the longitudinal modes.", "The sums over the modes are given whether or not the crystal survives to each temperature, and leave out anharmonicity, thermal expansion and the spins' part.", "An instability between the calculated wavevectors could be missed, as could a weak one to a uniform strain.", "The Debye temperature is that of a Debye spectrum with the same mean frequency, and can lie far from the usual one, which rests on the sound waves.", "The dispersion's lines are in the reciprocal axes of the conventional cell, and run from Γ up to the wave that doubles the primitive cell. A point with * is interpolated, which is least sure for the lowest branches, and can make a real mode imaginary. At ζ = 0 the longitudinal modes have their shift for that direction. The moments make some equivalent directions unlike. Each line is only one of those, and its indices don't say which.", "The vibrations are calculated without spin–orbit coupling, which can shift them with such heavy atoms.", "The remaining notes are on the crystal's structure and ground state.", "Nearly all the compounds of Fr from which the hull is built are copies of like elements' compounds, so a missing competing phase is likelier than usual.", "Without a U, the gap in r²SCAN+rVV10 of a compound with moments on an open d shell can be several times too narrow.", "r²SCAN+rVV10 can choose the wrong magnetic order, or give one to a crystal that really has none."], "structure": {"cell": {"a": 10.322}, "sites": [["Fr", "8c", 0.25, 0.25, 0.25], ["Tc", "4a", 0, 0, 0], ["Cl", "24e", 0.2296, 0, 0]], "relaxed_in": "r²SCAN+rVV10", "starting_structure": "a guess, made by putting other elements into another crystal's structure, with its cell estimated from like compounds, by learned potentials and a fit to DFT's volumes"}, "values": {"has_imaginary_modes": false, "highest_frequency_cm-1": 339, "optical_frequencies_at_gamma_cm-1": [45, 45, 45, 68, 68, 68, 81, 81, 81, 136, 136, 137, 173, 173, 173, 180, 180, 180, 267, 267, 315, 315, 315, 324], "highest_longitudinal_frequency_at_gamma_cm-1": 336, "frequencies_at_zone_boundary_cm-1": {"L": [26, 26, 41, 41, 48, 54, 66, 67, 67, 84, 88, 88, 135, 139, 139, 172, 172, 175, 179, 179, 184, 271, 271, 305, 305, 323, 339], "X": [37, 37, 39, 39, 45, 58, 66, 66, 66, 83, 91, 91, 138, 138, 139, 171, 171, 176, 180, 180, 182, 267, 278, 313, 313, 320, 322]}, "dispersion_cm-1": {"(ζ, 0, 0)": {"ζ = 0": [0, 0, 0, 45, 45, 45, 68, 68, 80, 81, 81, 81, 136, 136, 137, 173, 173, 173, 180, 180, 183, 267, 267, 315, 315, 324, 336], "ζ = 1/2*": [23, 23, 37, 44, 44, 45, 66, 67, 74, 82, 86, 86, 137, 137, 138, 172, 172, 175, 180, 180, 183, 267, 273, 314, 314, 322, 329], "ζ = 1": [37, 37, 39, 39, 45, 58, 66, 66, 66, 83, 91, 91, 138, 138, 139, 171, 171, 176, 180, 180, 182, 267, 278, 313, 313, 320, 322]}, "(ζ, ζ, 0)": {"ζ = 0": [0, 0, 0, 45, 45, 45, 68, 68, 80, 81, 81, 81, 136, 136, 137, 173, 173, 173, 180, 180, 183, 267, 267, 315, 315, 324, 336], "ζ = 1/2*": [25, 33, 42, 42, 44, 50, 66, 67, 69, 85, 87, 88, 136, 138, 139, 172, 173, 173, 179, 181, 183, 270, 271, 305, 315, 322, 332], "ζ = 1": [37, 37, 39, 39, 45, 58, 66, 66, 66, 83, 91, 91, 138, 138, 139, 171, 171, 176, 180, 180, 182, 267, 278, 313, 313, 320, 322]}, "(ζ, ζ, ζ)": {"ζ = 0": [0, 0, 0, 45, 45, 45, 68, 68, 80, 81, 81, 81, 136, 136, 137, 173, 173, 173, 180, 180, 183, 267, 267, 315, 315, 324, 336], "ζ = 1/4*": [17, 17, 35, 44, 44, 46, 67, 67, 75, 83, 85, 85, 136, 138, 138, 173, 173, 174, 180, 180, 183, 269, 269, 310, 310, 323, 338], "ζ = 1/2": [26, 26, 41, 41, 48, 54, 66, 67, 67, 84, 88, 88, 135, 139, 139, 172, 172, 175, 179, 179, 184, 271, 271, 305, 305, 323, 339]}}, "density_of_states": {"bin_width_cm-1": 20, "percent_of_modes": [1, 8, 14, 11, 11, 0, 11, 0, 15, 7, 0, 0, 0, 7, 0, 8, 7]}, "mean_frequency_cm-1": 148, "mean_frequency_by_element_cm-1": {"Fr": 46, "Tc": 191, "Cl": 174}, "debye_temperature_of_the_mean_frequency_K": 283, "widest_gap_cm-1": 83, "branch_groups": [{"branches": 6, "range_cm-1": [0, 58], "kinetic_energy_percent": {"Fr": 83, "Cl": 12}}, {"branches": 6, "range_cm-1": [65, 91], "kinetic_energy_percent": {"Cl": 70, "Fr": 17, "Tc": 14}}, {"branches": 3, "range_cm-1": [135, 139], "kinetic_energy_percent": {"Cl": 100}}, {"branches": 6, "range_cm-1": [171, 184], "kinetic_energy_percent": {"Cl": 90}}, {"branches": 2, "range_cm-1": [267, 278], "kinetic_energy_percent": {"Cl": 99}}, {"branches": 4, "range_cm-1": [305, 339], "kinetic_energy_percent": {"Cl": 68, "Tc": 32}}], "zero_point_energy_meV_per_atom": 27.5, "vibrational_free_energy_meV_per_atom": {"50 K": 26, "100 K": 19, "200 K": -7, "298 K": -44, "600 K": -200, "1000 K": -466}, "vibrational_entropy_J_per_K_mol_atoms": {"50 K": 8.1, "100 K": 17.6, "200 K": 31.4, "298 K": 40.6, "600 K": 57.5, "1000 K": 70.1}, "isochoric_heat_capacity_J_per_K_mol_atoms": {"50 K": 10.5, "100 K": 17.1, "200 K": 22.1, "298 K": 23.5, "600 K": 24.6, "1000 K": 24.8}, "isochoric_specific_heat_at_298_K_J_per_g_K": 0.28, "mean_on_site_force_constant_N_per_m": {"Fr": 32, "Tc": 291, "Cl": 79}, "rms_displacement_along_one_axis_at_298_K_Å": {"Fr": 0.152, "Tc": 0.131, "Cl": 0.154}, "rms_displacement_along_one_axis_at_0_K_Å": {"Fr": 0.043, "Tc": 0.042, "Cl": 0.062}}, "ground_state": {"method": "r²SCAN+rVV10", "program": "dft", "energy_above_hull_meV_per_atom": 0, "magnetic_order": "antiferromagnetic"}, "notes_on_the_results": {"notes": ["The zone's boundary is listed only where a wave doubles the cell. The softest mode there has 62% of its kinetic energy on Fr, 25% on Cl and 13% on Tc, and moves the atoms mostly across the wavevector.", "The forces are those of its calculated antiferromagnetic order at 0 K."]}, "run_times": {"this_property": ["r²SCAN+rVV10 single point, 26 runs (spin-polarised): from 64 s (18 atoms, 64 k-points) to 20 min (36 atoms, 32 k-points) on 16 vCPUs (Intel Xeon), summing to 4.8 h.", "PBEsol+U single point, 2 runs (18 atoms, spin-polarised): 18 s (36 k-points) and 51 s (72 k-points) on 4 vCPUs (Intel Xeon).", "PBEsol+U relaxation (18 atoms, 36 k-points, spin-polarised, 4 steps): 44 s on 16 vCPUs (Intel Xeon).", "PBEsol+U single point with band energies, 2 runs (18 atoms, 72 k-points, spin-polarised): 24 s (bands at 23 k-points) and 27 s (bands at 29 k-points) on 16 vCPUs (Intel Xeon).", "PBEsol+U single point with band energies (18 atoms, 72 k-points, bands at 6 k-points, spin-polarised): 71 s on 4 vCPUs (Intel Xeon).", "PBEsol+U DFPT permittivity and Born charges with their ground state (18 atoms, 36 k-points, 144-point k-mesh for the field's response in a reduced basis, spin-polarised): 4.8 min on 16 vCPUs (Intel Xeon).", "phonopy, phonon spectrum and thermal properties from given force constants (9 atoms): 2 s on 4 vCPUs (AMD EPYC).", "phonopy, phonon density of states from given force constants (9 atoms): 2 s on 4 vCPUs (AMD EPYC).", "phonopy, phonon dispersion from given force constants (9 atoms): 2 s on 4 vCPUs (AMD EPYC).", "Together these used 79 vCPU-hours."]}}